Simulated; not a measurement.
{"series": "Local modes of Zr_Al–H_i(0) across hosts", "what_changes": "the host", "about": "These values are gathered from the members' own records, and the series may have further members that aren't given here. A pair of members is compared in the methods that have both. The methods disagree on it if two put it in opposite orders, each by more than any stated margin, and it's otherwise too close to tell if one is within that margin. Signs are counted likewise. A percentage is null where the mean size is within the margin. Agreement between methods doesn't show that they're right.", "quantities": [{"quantity": "the harmonic wavenumber of the highest local vibrational mode of the defect's light atoms and their neighbours, in cm⁻¹", "methods_and_checks": ["Plane-wave PAW DFT in VASP, by finite displacements, in cells of 64 to 224 sites. Each method relaxes the defect itself, on one fixed lattice. A mode counts as local only outside the host's phonon bands, so a defect with none may still vibrate faster than one whose mode lies in a gap between them. Another method's value is for the mode that is highest in r²SCAN, though it may not be that method's own highest. It's r²SCAN's value times their ratio, which may be from a smaller cell or fewer k-points. A small v is a vacancy. For modes of H, r²SCAN passed a check against 43 measured lines, mostly stretches, in Si, Ge, III–V and II–VI compounds and oxides. Taking the anharmonic fundamental where one is given, it was 3.3% off on average and 12% at worst, and its changes between defects in one host were 15% off, with the right sign in all 61 that were over 3%. Ten of those stretches have only a harmonic value, which was 5% too high on average. With the same anharmonic shifts, HSE06 was about 4% off (mostly too high), PBEsol 6% (mostly too low) and RPBE 3%."], "members": [{"member": "wurtzite AlN", "note": "In r²SCAN it lies 107% above the host's phonon bands. The light atom with the largest share is H (98%), which is nearest to Al at 1.81 Å and Al at 1.81 Å.", "r²SCAN": 1859.0, "HSE06": 1857.0, "PBEsol": 1791.0, "RPBE": 1804.0}, {"member": "α-Al₂O₃", "note": "In r²SCAN it lies 163% above the host's phonon bands. The light atom with the largest share is H (99%), which is nearest to Zr at 1.73 Å and Al at 1.78 Å.", "r²SCAN": 2308.0, "HSE06": 2301.0, "PBEsol": 2265.0, "RPBE": 2283.0}], "agreement": {"margin": 10.0, "all methods": {"on_each_member's_sign": {"agree": 2, "disagree": 0}, "on_each_pair's_order": {"agree": 1, "disagree": 0}}, "HSE06 against r²SCAN": {"on_each_member's_sign": {"agree": 2, "disagree": 0}, "on_each_pair's_order": {"agree": 1, "disagree": 0}, "mean_difference": -4.5, "mean_absolute_difference_as_percent_of_the_mean_size": 0.2, "mean_absolute_difference_in_changes_between_members_as_percent_of_their_mean_size": 1.1}, "PBEsol against r²SCAN": {"on_each_member's_sign": {"agree": 2, "disagree": 0}, "on_each_pair's_order": {"agree": 1, "disagree": 0}, "mean_difference": -55.5, "mean_absolute_difference_as_percent_of_the_mean_size": 2.7, "mean_absolute_difference_in_changes_between_members_as_percent_of_their_mean_size": 5.6}, "RPBE against r²SCAN": {"on_each_member's_sign": {"agree": 2, "disagree": 0}, "on_each_pair's_order": {"agree": 1, "disagree": 0}, "mean_difference": -40.0, "mean_absolute_difference_as_percent_of_the_mean_size": 1.9, "mean_absolute_difference_in_changes_between_members_as_percent_of_their_mean_size": 6.7}}}]}